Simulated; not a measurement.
{"material": "P6₃/mmc BaNiO₃(11-20) on Fm-3m PbTe(110)", "family": "junctions of semiconductors and insulators", "design": {"substrate": "PbTe", "film": "BaNiO3", "fit": 1}, "method": "One abrupt interface between two stoichiometric slabs in vacuum, at 0 K, with the film strained to the substrate. Indices are on the axes of each space group's standard setting. Each crystal was relaxed beforehand in r²SCAN+rVV10 in VASP. The learned potential PET-MAD ranked its faces and endings, and with D3 chose the arrangement, and but for magnetic metals and some other magnets set the film's thinning and inner displacements and each slab's far face, which DFT holds as they are. r²SCAN+rVV10 in our DFT code (PAW, 480 eV, dipole correction) relaxed up to 6 Å on each side of the interface, and the same atoms of each slab alone, for up to three pairs of endings. The values are those of the pair with the highest work of separation less the cost of its two cuts, which is the potential's less what the bare slabs gain in DFT. Band edges are those of the unstrained bulk crystals in HSE06, plus any spin–orbit shift, lined up by the atoms' potentials in each slab's middle, and followed to the interface along any field there. The spin–orbit shifts of PbTe are HSE06's own, on that build. They're how far the whole zone's edges move, against the mean potential, when the coupling is turned on. The spin–orbit shifts of BaNiO₃ are from r²SCAN in VASP.", "check_against_measurements": {"summary": "The valence offsets were compared with published measurements on 103 pairs, whatever face was measured, and the conduction offsets on 40, many of them derived from measured gaps. They were 0.91 and 0.93 eV off (root mean square). Half of the valence offsets were within 0.38 eV, but 19 missed by over 1 eV, and the worst by 3.9 eV. Sorted afterwards, those with a face that is said to be made neutral by a partly filled plane, or with a warning of a field, did no better than predicting no change, and those with a gap of over 6 eV were about 1.2 eV off. The work and the dipole are unchecked. About a fifth of the library was added after this comparison: most of its magnets, ordered alloys and semimetals, every crystal of over 24 atoms, and those with Pr, Nd or a noble gas.", "properties": {"valence offset": {"bar": "missed, with a mean error in a change of 0.92 eV, against a bar of 0.35 and 1.76 for predicting no change", "least_change_taken_as_resolved": "0.95 eV"}, "conduction offset": {"bar": "missed, with a mean error in a change of 0.70 eV, against a bar of 0.35 and 1.42 for predicting no change", "least_change_taken_as_resolved": "0.95 eV"}}}, "known_limit": "Our DFT code often warns that a k-mesh, which is shifted off Γ, lacks the crystal's symmetry. For 107 bulk crystals with that warning, the HSE06 gaps were within 0.1 eV of VASP's. Its effect on the slabs is untested.", "warnings": ["Nothing tests how far the two crystals would react in time, or whether this interface could be grown. Other faces, endings or oxygen contents can give very different values."], "caution": "Some of these results are doubtful; see the notes after them.", "substrate": {"formula": "PbTe", "space_group": "Fm-3m", "lattice_lengths_A": [6.508, 6.508, 6.508], "face": "(110)", "cells_in_the_ending": 1, "outer_planes_before_relaxing": "PbTe, PbTe at 2.3 Å", "on_the_relaxed_bare_face": "each element's outermost atom lies at a depth of 0.0 Å for Te and 0.2 Å for Pb", "hse06_gap_eV": 0.2, "r2scan_rvv10_gap_without_spin_orbit_coupling_eV": 1.03, "spin_orbit_coupling_included": true, "bare_ionisation_energy_eV": 4.74, "bare_electron_affinity_eV": 4.54}, "film": {"formula": "BaNiO3", "space_group": "P6_3/mmc", "lattice_lengths_A": [5.616, 5.616, 4.764], "face": "(11-20)", "cells_in_the_ending": 1, "outer_planes_before_relaxing": "O₂, Ba₂Ni₂O₂ at 1.2 Å, O₂ at 2.5 Å, O₂ at 2.8 Å", "on_the_relaxed_bare_face": "each element's outermost atom lies at a depth of 0.0 Å for O, 1.2 Å for Ni and 1.2 Å for Ba", "note": "The lattice lengths are the unstrained crystal's, and the bare levels the strained film's.", "hse06_gap_eV": 3.16, "r2scan_rvv10_gap_without_spin_orbit_coupling_eV": 1.62, "spin_orbit_coupling_included": true, "bare_ionisation_energy_eV": 7.19, "bare_electron_affinity_eV": 4.03}, "fit": "2 cells of BaNiO₃(11-20) on 3 of PbTe(110), with [0001] along [1-10], in 89.8 Å² and 220 atoms; the film is strained by +0.4% and −3.4% in the plane and +0.7% along its normal", "values": {"valence_offset_eV": -2.85, "conduction_offset_eV": 0.12, "work_of_separation_J_per_m2": 0.75, "shortest_distance_across_A": 2.38, "interface_dipole_eV": -0.39, "alignment": "between types I and II, as the two conduction edges are nearly level"}, "standard_errors": {"valence_offset_eV": 0.2, "conduction_offset_eV": 0.2, "interface_dipole_eV": 0.2}, "definitions": {"valence_offset_eV": "The film's valence edge less the substrate's.", "conduction_offset_eV": "The film's conduction edge less the substrate's.", "work_of_separation_J_per_m2": "The energy to part the interface into two relaxed slabs, with the film still strained.", "shortest_distance_across_A": "The shortest distance between an atom of the substrate and one of the film.", "interface_dipole_eV": "How far joining raises the film's levels against the substrate's, from where a common vacuum level puts them.", "standard_errors": "Rough allowances for tied endings, a field in a slab, charge in r²SCAN's bands or a semimetal's gap on the k-mesh. They aren't statistical, and leave out the method's own error."}, "search": ["the learned potential PET-MAD, with D3's dispersion, relaxed 32 placings, and has a work of separation of 0.94 J/m² for this one", "PbTe ends, before relaxing and in one cell of its face, in PbTe, PbTe at 2.3 Å", "BaNiO₃ ends, before relaxing and in one cell of its face, in O₂, Ba₂Ni₂O₂ at 1.2 Å, O₂ at 2.5 Å, O₂ at 2.8 Å"], "other_endings": [], "bonding": "shortest distance across 2.38 Å (O–Pb, the film's atom first); contacts within 1.17 times their covalent radii and 0.7 Å of both atoms' shortest: O–Pb 2.2 per nm² at 2.38 Å, Ba–Te 2.2 per nm² at 3.62 Å", "structure": {"cell_A": [[4.602, 0.0, 0.0], [0.0, 19.523, 0.0], [0.0, 0.0, 60.48]], "symbols": "Pb Te Pb Te Pb Te Pb Te Pb Te Pb Te Pb Te Pb Te Pb Te Pb Te Pb Te Pb Te Pb Te Pb Te Pb Te Pb Te Pb Te Pb Te Pb Te Pb Te Pb Te Pb Te Pb Te Pb Te Pb Te Pb Te Pb Te Pb Te Pb Te Pb Te O O Ba Ba Ni Ni O O O O O O Ba Ba Ni Ni O O O O O O Ba Ba Ni Ni O O O O O O Ba Ba Ni Ni O O O O O O Ba Ba Ni Ni O O O O O O Ba Ba Ni Ni O O O O O O Ba Ba Ni Ni O O O O O O Ba Ba Ni Ni O O O O O O Ba Ba Ni Ni O O O O O O Ba Ba Ni Ni O O O O O O Ba Ba Ni Ni O O O O O O Ba Ba Ni Ni O O O O O O Ba Ba Ni Ni O O O O O O Ba Ba Ni Ni O O O O O O Ba Ba Ni Ni O O O O O O Ba Ba Ni Ni O O O O", "substrate_atoms": 60, "positions_from_the_learned_potential_A": [[2.3, 3.42, 7.84], [2.3, 6.44, 7.67], [4.6, 19.52, 9.77], [4.6, 3.23, 9.9], [2.3, 3.25, 12.31], [2.3, 6.51, 12.31], [0.0, 6.51, 14.61], [0.0, 3.25, 14.61], [2.3, 3.25, 16.91], [2.3, 0.0, 16.91], [0.0, 0.0, 19.21], [0.0, 3.25, 19.21], [2.3, 3.25, 21.51], [2.3, 6.51, 21.51], [0.0, 0.0, 23.81], [0.0, 3.25, 23.81], [2.37, 3.44, 26.17], [2.3, 0.01, 26.13], [0.0, 0.01, 28.11], [0.11, 3.16, 28.2], [2.3, 9.92, 7.84], [2.3, 12.95, 7.67], [4.6, 6.51, 9.77], [4.6, 9.74, 9.9], [2.3, 9.76, 12.31], [2.3, 13.02, 12.31], [0.0, 13.02, 14.61], [0.0, 9.76, 14.61], [2.3, 9.76, 16.91], [2.3, 6.51, 16.91], [0.0, 6.51, 19.21], [0.0, 9.76, 19.21], [2.3, 9.76, 21.51], [2.3, 13.02, 21.51], [0.0, 6.51, 23.81], [0.0, 9.76, 23.81], [2.31, 9.77, 26.8], [2.27, 6.54, 26.03], [3.84, 5.98, 29.19], [0.01, 9.77, 28.93], [2.3, 16.43, 7.84], [2.3, 19.45, 7.67], [4.6, 13.01, 9.77], [4.6, 16.24, 9.9], [2.3, 16.27, 12.31], [2.3, 19.52, 12.31], [0.0, 19.52, 14.61], [0.0, 16.27, 14.61], [2.3, 16.27, 16.91], [2.3, 13.02, 16.91], [0.0, 13.02, 19.21], [0.0, 16.27, 19.21], [2.3, 16.27, 21.51], [2.3, 19.52, 21.51], [0.0, 13.02, 23.81], [0.0, 16.27, 23.81], [2.24, 16.11, 26.16], [2.34, 12.99, 26.03], [0.79, 13.58, 29.2], [4.5, 16.39, 28.2], [1.16, 0.76, 52.81], [3.46, 9.06, 52.81], [1.17, 3.02, 51.56], [3.46, 6.8, 51.56], [2.31, 9.79, 51.62], [0.01, 9.79, 51.62], [3.47, 1.51, 51.58], [1.16, 8.31, 51.58], [3.47, 9.04, 50.3], [1.17, 0.78, 50.31], [1.17, 5.63, 50.22], [3.47, 4.18, 50.23], [1.17, 8.2, 48.8], [3.47, 1.62, 48.8], [2.32, 4.91, 48.94], [0.02, 4.91, 48.94], [3.47, 6.37, 48.92], [1.17, 3.45, 48.92], [3.47, 4.19, 47.67], [1.17, 5.62, 47.67], [1.17, 0.75, 47.26], [3.47, 9.07, 47.26], [1.17, 3.28, 45.99], [3.47, 6.54, 45.99], [2.32, 9.79, 45.99], [0.02, 9.79, 45.99], [3.47, 1.48, 45.99], [1.17, 8.34, 46.0], [3.47, 9.07, 44.73], [1.17, 0.75, 44.73], [1.17, 5.63, 44.43], [3.47, 4.19, 44.43], [1.17, 8.16, 43.17], [3.47, 1.66, 43.17], [2.32, 4.91, 43.17], [0.02, 4.91, 43.17], [3.47, 6.36, 43.16], [1.17, 3.46, 43.17], [3.47, 4.19, 41.9], [1.17, 5.63, 41.9], [1.17, 0.75, 41.6], [3.47, 9.07, 41.6], [1.17, 3.28, 40.34], [3.47, 6.54, 40.34], [2.32, 9.79, 40.34], [0.02, 9.79, 40.34], [3.47, 1.48, 40.34], [1.17, 8.34, 40.34], [3.47, 9.07, 39.07], [1.17, 0.75, 39.07], [1.17, 5.63, 38.78], [3.47, 4.19, 38.78], [1.17, 8.16, 37.51], [3.47, 1.66, 37.51], [2.32, 4.91, 37.51], [0.02, 4.91, 37.51], [3.47, 6.36, 37.51], [1.17, 3.46, 37.51], [3.47, 4.19, 36.24], [1.17, 5.63, 36.25], [1.17, 0.74, 35.8], [3.47, 9.07, 35.88], [1.17, 3.31, 34.74], [3.46, 6.54, 34.75], [2.32, 9.79, 34.62], [0.02, 9.79, 34.62], [3.47, 1.49, 34.55], [1.17, 8.33, 34.62], [3.47, 9.06, 33.33], [1.17, 0.75, 33.23], [1.1, 5.7, 33.16], [3.4, 4.23, 33.15], [1.2, 8.07, 31.96], [3.48, 1.88, 31.93], [2.25, 4.96, 31.88], [4.56, 4.95, 31.9], [3.41, 6.44, 31.81], [1.1, 3.49, 31.93], [3.39, 4.23, 30.65], [1.09, 5.74, 30.6], [1.16, 10.52, 52.81], [3.46, 18.82, 52.81], [1.17, 12.78, 51.56], [3.46, 16.56, 51.56], [2.31, 0.03, 51.62], [0.01, 0.03, 51.62], [3.47, 11.27, 51.58], [1.16, 18.07, 51.58], [3.47, 18.8, 50.3], [1.17, 10.54, 50.31], [1.17, 15.4, 50.22], [3.47, 13.95, 50.23], [1.17, 17.96, 48.8], [3.47, 11.38, 48.8], [2.32, 14.67, 48.94], [0.02, 14.67, 48.94], [3.47, 16.13, 48.92], [1.17, 13.21, 48.92], [3.47, 13.96, 47.67], [1.17, 15.39, 47.67], [1.17, 10.51, 47.26], [3.47, 18.83, 47.26], [1.17, 13.04, 45.99], [3.47, 16.3, 45.99], [2.32, 0.03, 45.99], [0.02, 0.03, 45.99], [3.47, 11.24, 45.99], [1.17, 18.1, 46.0], [3.47, 18.83, 44.73], [1.17, 10.51, 44.73], [1.17, 15.39, 44.43], [3.47, 13.95, 44.43], [1.17, 17.92, 43.17], [3.47, 11.42, 43.17], [2.32, 14.67, 43.17], [0.02, 14.67, 43.17], [3.47, 16.12, 43.16], [1.17, 13.22, 43.17], [3.47, 13.95, 41.9], [1.17, 15.39, 41.9], [1.17, 10.51, 41.6], [3.47, 18.83, 41.6], [1.17, 13.04, 40.34], [3.47, 16.3, 40.34], [2.32, 0.03, 40.34], [0.02, 0.03, 40.34], [3.47, 11.24, 40.34], [1.17, 18.1, 40.34], [3.47, 18.83, 39.07], [1.17, 10.51, 39.07], [1.17, 15.39, 38.78], [3.47, 13.95, 38.78], [1.17, 17.92, 37.51], [3.47, 11.42, 37.51], [2.32, 14.67, 37.51], [0.02, 14.67, 37.51], [3.47, 16.12, 37.51], [1.17, 13.22, 37.51], [3.47, 13.95, 36.24], [1.17, 15.39, 36.25], [1.17, 10.5, 35.88], [3.47, 18.84, 35.8], [1.18, 13.04, 34.75], [3.48, 16.27, 34.74], [2.32, 0.03, 34.53], [0.02, 0.03, 34.53], [3.47, 11.25, 34.63], [1.17, 18.08, 34.55], [3.47, 18.83, 33.23], [1.17, 10.52, 33.33], [1.23, 15.35, 33.15], [3.53, 13.87, 33.16], [1.16, 17.69, 31.93], [3.44, 11.5, 31.96], [2.38, 14.62, 31.88], [0.07, 14.62, 31.9], [3.52, 16.09, 31.93], [1.21, 13.14, 31.8], [3.54, 13.84, 30.6], [1.24, 15.34, 30.64]], "relaxed_positions_A": [[2.3, 3.42, 7.84], [2.3, 6.44, 7.67], [4.6, 19.52, 9.77], [4.6, 3.23, 9.9], [2.3, 3.25, 12.31], [2.3, 6.51, 12.31], [0.0, 6.51, 14.61], [0.0, 3.25, 14.61], [2.3, 3.25, 16.91], [2.3, 0.0, 16.91], [0.0, 0.0, 19.21], [0.0, 3.25, 19.21], [2.3, 3.25, 21.51], [2.3, 6.51, 21.51], [0.0, 0.0, 23.81], [0.0, 3.25, 23.81], [2.37, 3.38, 26.13], [2.3, 0.01, 26.08], [0.0, 0.01, 28.05], [0.15, 3.05, 28.26], [2.3, 9.92, 7.84], [2.3, 12.95, 7.67], [4.6, 6.51, 9.77], [4.6, 9.74, 9.9], [2.3, 9.76, 12.31], [2.3, 13.02, 12.31], [0.0, 13.02, 14.61], [0.0, 9.76, 14.61], [2.3, 9.76, 16.91], [2.3, 6.51, 16.91], [0.0, 6.51, 19.21], [0.0, 9.76, 19.21], [2.3, 9.76, 21.51], [2.3, 13.02, 21.51], [0.0, 6.51, 23.81], [0.0, 9.76, 23.81], [2.3, 9.77, 26.66], [2.08, 6.52, 26.3], [4.26, 6.01, 28.72], [-0.0, 9.77, 28.86], [2.3, 16.43, 7.84], [2.3, 19.45, 7.67], [4.6, 13.01, 9.77], [4.6, 16.24, 9.9], [2.3, 16.27, 12.31], [2.3, 19.52, 12.31], [0.0, 19.52, 14.61], [0.0, 16.27, 14.61], [2.3, 16.27, 16.91], [2.3, 13.02, 16.91], [0.0, 13.02, 19.21], [0.0, 16.27, 19.21], [2.3, 16.27, 21.51], [2.3, 19.52, 21.51], [0.0, 13.02, 23.81], [0.0, 16.27, 23.81], [2.24, 16.15, 26.12], [2.52, 13.02, 26.29], [0.39, 13.56, 28.74], [4.45, 16.5, 28.26], [1.16, 0.75, 52.68], [3.46, 9.06, 52.68], [1.17, 3.02, 51.42], [3.46, 6.8, 51.43], [2.31, 9.79, 51.48], [0.01, 9.79, 51.48], [3.46, 1.51, 51.45], [1.16, 8.3, 51.45], [3.46, 9.03, 50.17], [1.16, 0.78, 50.17], [1.17, 5.63, 50.09], [3.47, 4.18, 50.09], [1.16, 8.2, 48.66], [3.47, 1.61, 48.66], [2.32, 4.91, 48.8], [0.02, 4.91, 48.8], [3.47, 6.36, 48.78], [1.17, 3.45, 48.79], [3.47, 4.19, 47.53], [1.17, 5.62, 47.53], [1.17, 0.75, 47.12], [3.47, 9.07, 47.12], [1.17, 3.28, 45.86], [3.47, 6.53, 45.86], [2.32, 9.79, 45.86], [0.02, 9.79, 45.86], [3.47, 1.47, 45.86], [1.17, 8.34, 45.86], [3.47, 9.07, 44.59], [1.17, 0.74, 44.59], [1.17, 5.63, 44.29], [3.47, 4.19, 44.29], [1.17, 8.16, 43.03], [3.47, 1.65, 43.03], [2.32, 4.91, 43.03], [0.02, 4.91, 43.03], [3.47, 6.36, 43.03], [1.17, 3.46, 43.03], [3.47, 4.19, 41.76], [1.17, 5.63, 41.76], [1.17, 0.75, 41.47], [3.47, 9.07, 41.47], [1.17, 3.28, 40.2], [3.47, 6.53, 40.2], [2.32, 9.79, 40.2], [0.02, 9.79, 40.2], [3.47, 1.47, 40.2], [1.17, 8.34, 40.2], [3.47, 9.07, 38.94], [1.17, 0.74, 38.94], [1.17, 5.63, 38.64], [3.47, 4.19, 38.64], [1.17, 8.16, 37.37], [3.47, 1.65, 37.37], [2.32, 4.91, 37.37], [0.02, 4.91, 37.37], [3.47, 6.36, 37.37], [1.17, 3.46, 37.38], [3.47, 4.19, 36.11], [1.17, 5.63, 36.11], [1.17, 0.74, 35.67], [3.47, 9.07, 35.81], [1.16, 3.31, 34.55], [3.47, 6.53, 34.58], [2.32, 9.79, 34.55], [0.02, 9.79, 34.54], [3.47, 1.48, 34.41], [1.17, 8.34, 34.55], [3.47, 9.06, 33.27], [1.17, 0.74, 33.11], [1.14, 5.72, 33.09], [3.46, 4.22, 33.03], [1.23, 8.08, 31.81], [3.43, 1.95, 31.69], [2.3, 5.01, 31.77], [4.61, 5.0, 31.79], [3.46, 6.46, 31.8], [1.15, 3.53, 31.79], [3.45, 4.35, 30.52], [1.14, 5.77, 30.56], [1.16, 10.51, 52.68], [3.46, 18.82, 52.68], [1.17, 12.78, 51.42], [3.46, 16.56, 51.43], [2.31, 0.03, 51.48], [0.01, 0.03, 51.48], [3.46, 11.27, 51.45], [1.16, 18.07, 51.45], [3.46, 18.79, 50.17], [1.16, 10.54, 50.17], [1.17, 15.39, 50.09], [3.47, 13.94, 50.09], [1.16, 17.96, 48.66], [3.47, 11.37, 48.66], [2.32, 14.67, 48.8], [0.02, 14.67, 48.8], [3.47, 16.13, 48.78], [1.17, 13.21, 48.79], [3.47, 13.95, 47.53], [1.17, 15.38, 47.53], [1.17, 10.51, 47.12], [3.47, 18.83, 47.12], [1.17, 13.04, 45.86], [3.47, 16.3, 45.86], [2.32, 0.02, 45.86], [0.02, 0.02, 45.86], [3.47, 11.24, 45.86], [1.17, 18.1, 45.86], [3.47, 18.83, 44.59], [1.17, 10.51, 44.59], [1.17, 15.39, 44.29], [3.47, 13.95, 44.29], [1.17, 17.92, 43.03], [3.47, 11.42, 43.03], [2.32, 14.67, 43.03], [0.02, 14.67, 43.03], [3.47, 16.12, 43.03], [1.17, 13.22, 43.03], [3.47, 13.95, 41.76], [1.17, 15.39, 41.76], [1.17, 10.51, 41.47], [3.47, 18.83, 41.47], [1.17, 13.04, 40.2], [3.47, 16.3, 40.2], [2.32, 0.02, 40.2], [0.02, 0.02, 40.2], [3.47, 11.24, 40.2], [1.17, 18.1, 40.2], [3.47, 18.83, 38.94], [1.17, 10.51, 38.94], [1.17, 15.39, 38.64], [3.47, 13.95, 38.64], [1.17, 17.92, 37.37], [3.47, 11.42, 37.37], [2.32, 14.67, 37.37], [0.02, 14.67, 37.37], [3.47, 16.12, 37.37], [1.17, 13.22, 37.38], [3.47, 13.95, 36.11], [1.17, 15.39, 36.11], [1.17, 10.51, 35.81], [3.47, 18.84, 35.67], [1.16, 13.04, 34.58], [3.48, 16.26, 34.55], [2.32, 0.02, 34.4], [0.02, 0.02, 34.4], [3.47, 11.23, 34.55], [1.17, 18.09, 34.41], [3.47, 18.83, 33.11], [1.17, 10.51, 33.27], [1.17, 15.35, 33.03], [3.49, 13.86, 33.09], [1.2, 17.62, 31.7], [3.41, 11.49, 31.82], [2.33, 14.57, 31.77], [0.02, 14.57, 31.79], [3.48, 16.04, 31.79], [1.17, 13.11, 31.8], [3.49, 13.8, 30.57], [1.18, 15.22, 30.52]], "largest_force_eV_per_A": 0.04}, "notes_on_the_results": {"warnings": ["Spin–orbit coupling may close or invert PbTe's gap, so its edges may be out by a few tenths of an eV.", "Alone, the slab of BaNiO₃ has states deep in its gap, as a face that isn't fully reconstructed does. Its bare levels, the dipole and the work may therefore be far from a real surface's, and so may the line-up where the crystals hardly bond.", "In r²SCAN's narrower gaps the two crystals' bands overlap, so charge that passes between them may make the offsets too small.", "The comparison with measurements had no search of the whole zone, and took every spin–orbit shift from r²SCAN, so it doesn't test how the edges of PbTe and BaNiO₃ are found here."]}, "run_times": ["structure search with the learned potential PET-MAD and D3 (220 atoms): 522 s on 16 vCPUs (AMD EPYC).", "r²SCAN+rVV10 potentials and edges of a bulk crystal in our DFT code, 2 runs (2 to 10 atoms): 5 to 8 s each on 16 vCPUs (AMD EPYC, Intel Xeon).", "HSE06 band edges of a bulk crystal in our DFT code, 2 runs (2 to 10 atoms): 7 to 9 s each on 16 vCPUs (AMD EPYC).", "r²SCAN+rVV10 relaxation of a slab in our DFT code, 3 runs (60 to 220 atoms): 104 to 3,969 s each on 16 vCPUs (AMD EPYC, Intel Xeon).", "r²SCAN+rVV10 single point of a slab in our DFT code (220 atoms): 835 s on 60 vCPUs (AMD EPYC).", "r²SCAN+rVV10 single point of a slab in our DFT code, 2 runs (60 to 160 atoms): 61 to 229 s each on 16 vCPUs (AMD EPYC).", "HSE06 band edges of PbTe, at listed points and over the zone, in our DFT code (2 atoms): 8 s on 16 vCPUs (AMD EPYC).", "HSE06 band edges of PbTe over the zone, without and with spin–orbit coupling, each started from r²SCAN, in our DFT code (2 atoms): 23 s on 16 vCPUs (Intel Xeon).", "HSE06 band edges of BaNiO₃, at listed points and over the zone, in our DFT code (10 atoms): 20 s on 16 vCPUs (Intel Xeon)."]}